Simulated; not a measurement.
{"formula": "NdPmAl2O6", "space_group": "Imm2", "property": "refractive index and optical absorption", "method": {"name": "r²SCAN by independent particles, moved to HSE06's gap, without excitons, local fields, phonons or spin–orbit coupling", "program": "our DFT code", "known_error": "We have no test with 4f electrons held in the core, and in our tests on 54 other crystals with direct gaps over 1.2 eV, it missed the refractive index measured below the gap by 3% on average."}, "notes": ["The 4f electrons of Nd and Pm are held in the core, so every transition from or to them is missing, and the real crystal can absorb light below these onsets.", "The remaining notes are on the crystal's structure and ground state.", "Nd and Pm are calculated as trivalent, with their 4f electrons held in the core, so those moments and levels are left out. Their PAW files are pslibrary's, regenerated with an added f projector that was set by agreement with VASP.", "The gap in r²SCAN is usually too narrow, but the 4f levels that are left out, above all Pr's and Tb's, can really lie inside a wide gap, and make the real one narrower still."], "values": {"refractive_index_at_long_wavelengths": 1.98, "electronic_permittivity": 3.94, "refractive_index_at_589_nm": 2.01, "refractive_index_at_589_nm_by_polarisation": {"along a": 2.01, "along b": 1.99, "along c": 2.04}, "birefringence_at_long_wavelengths": 0.043, "birefringence_at_589_nm": 0.046, "abbe_number": 51, "onset_of_direct_absorption_at_1_per_μm_eV": 5.94, "onset_above_band_gap_eV": 0.65, "onset_of_direct_absorption_at_10_per_μm_eV": 6.82, "direct_absorption_at_589_nm_per_μm": 0, "efficiency_of_an_ideal_solar_cell_0.5_μm_thick_by_direct_absorption_percent": 0.0}, "structure": {"cell": {"a": 5.285, "b": 7.487, "c": 5.335}, "sites": [["Nd", "2a", 0, 0, 0], ["Pm", "2b", 0, 0.5, 0.0096], ["Al", "4d", 0, 0.2499, 0.504], ["O", "2a", 0, 0, 0.4442], ["O", "2b", 0, 0.5, 0.5673], ["O", "8e", 0.2488, 0.2828, 0.2527]], "relaxed_in": "r²SCAN", "starting_structure": "a guess, made by putting other elements into another crystal's structure, and relaxing or resizing it with learned potentials"}, "ground_state": {"method": "r²SCAN", "program": "our DFT code", "energy_above_hull_meV_per_atom": 1, "magnetic_order_without_4f_moments": "none"}, "notes_on_the_results": {"notes": ["Every transition is moved up by 0.99 eV, which makes the least direct gap 5.37 eV, as in HSE06. The band gap in HSE06 is 5.29 eV, and without phonons nothing is absorbed between the two.", "The transition across r²SCAN's least direct gap, at Γ, is forbidden or nearly so: its Kane energy 2|p|²/m is under 0.01 eV. The first transition at that point whose mean Kane energy is 1 eV or more lies 0.97 eV higher.", "Direct absorption that is under 1 per μm, but can still matter in a thick piece, begins at the least direct gap of 5.37 eV.", "Some polarisation reaches 1 per μm at 5.84 eV, and at 6.64 eV all of them do, a spread of 0.80 eV. By axis, it is first reached at 5.96 eV along a, 6.64 eV along b and 5.84 eV along c.", "Up to 12 eV, the mean ε₂, smoothed by 0.1 eV, has a peak of 7.2 at 9.3 eV.", "The onsets share the error of HSE06's gap. In our tests on crystals other than halides to which it gave 4 to 6 eV, HSE06 missed 14 measured band gaps by 0.4 eV on average, nearly always too narrow, and 28 edges of absorption by as much, either way."]}, "run_times": {"this_property": ["Our DFT code, HSE06 single point with band energies (10 atoms, 48 k-points, bands at 5 k-points): 24 s on 16 vCPUs (Intel Xeon).", "Our DFT code, r²SCAN single point with independent-particle optics (10 atoms, 144 k-points, 72-point k-mesh for the optics, 68 bands, k·p interpolation between the k-points): 41 s on 4 vCPUs (Intel Xeon).", "Our DFT code, r²SCAN single point with independent-particle optics (10 atoms, 144 k-points, 1 k-point for the optics, 27 empty bands): 16 s on 4 vCPUs (Intel Xeon).", "Together these used 10 vCPU-minutes."]}}